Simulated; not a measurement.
{"series": "Ti clusters on Rh(111)", "what_changes": "the number of atoms", "about": "These values are gathered from the members' own records, and the series may have further members that aren't given here. A pair of members is compared in the methods that have both. The methods disagree on it if two put it in opposite orders, each by more than any stated margin, and it's otherwise too close to tell if one is within that margin. Signs are counted likewise. A percentage is null where the mean size is within the margin. Agreement between methods doesn't show that they're right.", "quantities": [{"quantity": "binding of the last atom, against a lone adatom, in eV", "methods_and_checks": ["Slab DFT in our DFT code, on the lowest flat and heaped clusters that a search with learned potentials and DFT found. Each semilocal method relaxed those, and any hybrid's or VASP's values are single points. A positive binding is a gain. One that breaks or much stretches a bond of the slab counts as reacted, and is used only where no other was found, or where most clusters react. A cluster is heaped if an atom sits on top of others, or stands over 1.2 Å above one and clearly further from the slab, so an upright one counts. Any other is called flat, and can be tilted, puckered or even three-dimensional. Either may be a saddle. This method missed our own marks against measurements. In r²SCAN+rVV10, dimers' binding on metals had a median error of 47% (0.09 eV; always guessing the measured median gives 34%), too strong in 6 of 14, with the right sign in 10 of 11 changes over 0.1 eV. Lone atoms' binding, nearly all on metals, had a median error of 26% (0.53 eV; always guessing the measured median gives 15%), too strong in 21 of 26, with the right sign in 48 of 62 changes over 0.1 eV. Whether the flat cluster of six is the lower gave the observed wetting in 50 of 59 pairs, and wrongly said 'wets' in 9 and 'does not wet' in 0, while guessing that metals alone are wetted gets 50. No nitride, silica or passivated face was among these. The search can miss a form's lowest cluster, and the slab, its mesh or a sheet's cell can be too small. A search of twice the effort from another seed, on 25 random pairs whose surface mostly stays intact, ended over 0.1 eV lower for 8 of 129 structures and as much higher for 1 (by at most 1.2 eV, or 11% of that one's binding against free atoms). It found 6 forms that the first hadn't, and missed 3. With a denser mesh (and a metal one layer thicker) or a wider sheet, the binding per atom of 12 clusters of four against free atoms moved by at most 0.09 eV (2%). Heaped less flat moved by at most 0.11 eV (10% of its mean size), but for one case whose new search missed the lowest heap, by 2.0 eV."], "members": [{"member": "2 atoms", "note": "A reacted structure lies 0.3 eV lower in PBEsol. Its own record lists doubts.", "PBEsol": -0.3, "r²SCAN+rVV10": -0.28, "RPBE": -0.22}, {"member": "3 atoms", "note": "Its own record lists doubts.", "PBEsol": -0.41, "r²SCAN+rVV10": -0.38, "RPBE": -0.35}, {"member": "4 atoms", "note": "Its own record lists doubts.", "PBEsol": -0.49, "r²SCAN+rVV10": -0.41}, {"member": "5 atoms", "note": "Its own record lists doubts.", "PBEsol": -0.85, "r²SCAN+rVV10": -0.84}], "agreement": {"margin": 0.05, "all methods": {"on_each_member's_sign": {"agree": 4, "disagree": 0}, "on_each_pair's_order": {"agree": 5, "disagree": 0, "too_close_to_tell": 1}}, "r²SCAN+rVV10 against PBEsol": {"on_each_member's_sign": {"agree": 4, "disagree": 0}, "on_each_pair's_order": {"agree": 5, "disagree": 0, "too_close_to_tell": 1}, "mean_difference": 0.035, "mean_absolute_difference_as_percent_of_the_mean_size": 6.8, "mean_absolute_difference_in_changes_between_members_as_percent_of_their_mean_size": 12.7}, "RPBE against PBEsol": {"on_each_member's_sign": {"agree": 2, "disagree": 0}, "on_each_pair's_order": {"agree": 1, "disagree": 0}, "mean_difference": 0.07, "mean_absolute_difference_as_percent_of_the_mean_size": 19.7, "mean_absolute_difference_in_changes_between_members_as_percent_of_their_mean_size": 18.2}}}, {"quantity": "energy per atom over the bulk metal, in eV", "methods_and_checks": ["Slab DFT in our DFT code, on the lowest flat and heaped clusters that a search with learned potentials and DFT found. Each semilocal method relaxed those, and any hybrid's or VASP's values are single points. A positive binding is a gain. One that breaks or much stretches a bond of the slab counts as reacted, and is used only where no other was found, or where most clusters react. A cluster is heaped if an atom sits on top of others, or stands over 1.2 Å above one and clearly further from the slab, so an upright one counts. Any other is called flat, and can be tilted, puckered or even three-dimensional. Either may be a saddle. This method missed our own marks against measurements. In r²SCAN+rVV10, dimers' binding on metals had a median error of 47% (0.09 eV; always guessing the measured median gives 34%), too strong in 6 of 14, with the right sign in 10 of 11 changes over 0.1 eV. Lone atoms' binding, nearly all on metals, had a median error of 26% (0.53 eV; always guessing the measured median gives 15%), too strong in 21 of 26, with the right sign in 48 of 62 changes over 0.1 eV. Whether the flat cluster of six is the lower gave the observed wetting in 50 of 59 pairs, and wrongly said 'wets' in 9 and 'does not wet' in 0, while guessing that metals alone are wetted gets 50. No nitride, silica or passivated face was among these. The search can miss a form's lowest cluster, and the slab, its mesh or a sheet's cell can be too small. A search of twice the effort from another seed, on 25 random pairs whose surface mostly stays intact, ended over 0.1 eV lower for 8 of 129 structures and as much higher for 1 (by at most 1.2 eV, or 11% of that one's binding against free atoms). It found 6 forms that the first hadn't, and missed 3. With a denser mesh (and a metal one layer thicker) or a wider sheet, the binding per atom of 12 clusters of four against free atoms moved by at most 0.09 eV (2%). Heaped less flat moved by at most 0.11 eV (10% of its mean size), but for one case whose new search missed the lowest heap, by 2.0 eV."], "members": [{"member": "2 atoms", "note": "A reacted structure lies 0.3 eV lower in PBEsol. Its own record lists doubts.", "PBEsol": -1.12, "r²SCAN+rVV10": -1.18, "RPBE": -0.99}, {"member": "3 atoms", "note": "Its own record lists doubts.", "PBEsol": -1.03, "r²SCAN+rVV10": -1.1, "RPBE": -0.91}, {"member": "4 atoms", "note": "Its own record lists doubts.", "PBEsol": -0.97, "r²SCAN+rVV10": -1.05}, {"member": "5 atoms", "note": "Its own record lists doubts.", "PBEsol": -0.86, "r²SCAN+rVV10": -0.94, "RPBE": -0.75}], "agreement": {"margin": 0.04, "all methods": {"on_each_member's_sign": {"agree": 4, "disagree": 0}, "on_each_pair's_order": {"agree": 6, "disagree": 0}}, "r²SCAN+rVV10 against PBEsol": {"on_each_member's_sign": {"agree": 4, "disagree": 0}, "on_each_pair's_order": {"agree": 6, "disagree": 0}, "mean_difference": -0.0725, "mean_absolute_difference_as_percent_of_the_mean_size": 7.3, "mean_absolute_difference_in_changes_between_members_as_percent_of_their_mean_size": 8.3}, "RPBE against PBEsol": {"on_each_member's_sign": {"agree": 3, "disagree": 0}, "on_each_pair's_order": {"agree": 3, "disagree": 0}, "mean_difference": 0.12, "mean_absolute_difference_as_percent_of_the_mean_size": 12.0, "mean_absolute_difference_in_changes_between_members_as_percent_of_their_mean_size": 7.7}}}, {"quantity": "heaped less flat, for the whole cluster (positive if flat is lower), in eV", "methods_and_checks": ["Slab DFT in our DFT code, on the lowest flat and heaped clusters that a search with learned potentials and DFT found. Each semilocal method relaxed those, and any hybrid's or VASP's values are single points. A positive binding is a gain. One that breaks or much stretches a bond of the slab counts as reacted, and is used only where no other was found, or where most clusters react. A cluster is heaped if an atom sits on top of others, or stands over 1.2 Å above one and clearly further from the slab, so an upright one counts. Any other is called flat, and can be tilted, puckered or even three-dimensional. Either may be a saddle. This method missed our own marks against measurements. In r²SCAN+rVV10, dimers' binding on metals had a median error of 47% (0.09 eV; always guessing the measured median gives 34%), too strong in 6 of 14, with the right sign in 10 of 11 changes over 0.1 eV. Lone atoms' binding, nearly all on metals, had a median error of 26% (0.53 eV; always guessing the measured median gives 15%), too strong in 21 of 26, with the right sign in 48 of 62 changes over 0.1 eV. Whether the flat cluster of six is the lower gave the observed wetting in 50 of 59 pairs, and wrongly said 'wets' in 9 and 'does not wet' in 0, while guessing that metals alone are wetted gets 50. No nitride, silica or passivated face was among these. The search can miss a form's lowest cluster, and the slab, its mesh or a sheet's cell can be too small. A search of twice the effort from another seed, on 25 random pairs whose surface mostly stays intact, ended over 0.1 eV lower for 8 of 129 structures and as much higher for 1 (by at most 1.2 eV, or 11% of that one's binding against free atoms). It found 6 forms that the first hadn't, and missed 3. With a denser mesh (and a metal one layer thicker) or a wider sheet, the binding per atom of 12 clusters of four against free atoms moved by at most 0.09 eV (2%). Heaped less flat moved by at most 0.11 eV (10% of its mean size), but for one case whose new search missed the lowest heap, by 2.0 eV."], "members": [{"member": "4 atoms", "note": "Its own record lists doubts.", "PBEsol": 3.65, "r²SCAN+rVV10": 3.44}, {"member": "5 atoms", "note": "Its own record lists doubts.", "PBEsol": 2.8, "r²SCAN+rVV10": 2.63, "RPBE": 2.39}], "agreement": {"margin": 0.05, "all methods": {"on_each_member's_sign": {"agree": 2, "disagree": 0}, "on_each_pair's_order": {"agree": 1, "disagree": 0}}, "r²SCAN+rVV10 against PBEsol": {"on_each_member's_sign": {"agree": 2, "disagree": 0}, "on_each_pair's_order": {"agree": 1, "disagree": 0}, "mean_difference": -0.19, "mean_absolute_difference_as_percent_of_the_mean_size": 5.9, "mean_absolute_difference_in_changes_between_members_as_percent_of_their_mean_size": 4.7}}}]}